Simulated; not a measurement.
{"material": "I4/mmm CaO₂(001) on R-3m NiBr₂(0001)", "family": "junctions of semiconductors and insulators", "design": {"substrate": "NiBr2", "film": "CaO2", "fit": 1}, "method": "One abrupt interface between two stoichiometric slabs in vacuum, at 0 K, with the film strained to the substrate. Indices are on the axes of each space group's standard setting. Each crystal was relaxed beforehand in r²SCAN+rVV10 in VASP. The learned potential PET-MAD ranked its faces and endings, and with D3 chose the arrangement, and but for magnetic metals and some other magnets set the film's thinning and inner displacements and each slab's far face, which DFT holds as they are. r²SCAN+rVV10 in our DFT code (PAW, 480 eV, dipole correction) relaxed up to 6 Å on each side of the interface, and the same atoms of each slab alone, for up to three pairs of endings. The values are those of the pair with the highest work of separation less the cost of its two cuts, which is the potential's less what the bare slabs gain in DFT. Band edges are those of the unstrained bulk crystals in HSE06, plus any spin–orbit shift from r²SCAN in VASP, lined up by the atoms' potentials in each slab's middle, and followed to the interface along any field there.", "check_against_measurements": {"summary": "The valence offsets were compared with published measurements on 103 pairs, whatever face was measured, and the conduction offsets on 40, many of them derived from measured gaps. They were 0.91 and 0.93 eV off (root mean square). Half of the valence offsets were within 0.38 eV, but 19 missed by over 1 eV, and the worst by 3.9 eV. Sorted afterwards, those with a face that is said to be made neutral by a partly filled plane, or with a warning of a field, did no better than predicting no change, and those with a gap of over 6 eV were about 1.2 eV off. The work and the dipole are unchecked. About a fifth of the library was added after this comparison: most of its magnets, ordered alloys and semimetals, every crystal of over 24 atoms, and those with Pr, Nd or a noble gas.", "properties": {"valence offset": {"bar": "missed, with a mean error in a change of 0.92 eV, against a bar of 0.35 and 1.76 for predicting no change", "least_change_taken_as_resolved": "0.95 eV"}, "conduction offset": {"bar": "missed, with a mean error in a change of 0.70 eV, against a bar of 0.35 and 1.42 for predicting no change", "least_change_taken_as_resolved": "0.95 eV"}}}, "known_limit": "Our DFT code often warns that a k-mesh, which is shifted off Γ, lacks the crystal's symmetry. For 107 bulk crystals with that warning, the HSE06 gaps were within 0.1 eV of VASP's. Its effect on the slabs is untested.", "warnings": ["HSE06 can miss a magnet's gap by over 1 eV. It makes those of iron(III)'s and chromium(III)'s oxides too wide, and those of manganese(II)'s compounds too narrow.", "Nothing tests how far the two crystals would react in time, or whether this interface could be grown. Other faces, endings or oxygen contents can give very different values."], "substrate": {"formula": "NiBr2", "space_group": "R-3m", "lattice_lengths_A": [3.643, 3.643, 18.213], "face": "(0001)", "cells_in_the_ending": 1, "outer_planes_before_relaxing": "Br, Ni at 1.4 Å, Br at 2.8 Å", "on_the_relaxed_bare_face": "each element's outermost atom lies at a depth of 0.0 Å for Br and 1.4 Å for Ni", "hse06_gap_eV": 3.28, "r2scan_rvv10_gap_without_spin_orbit_coupling_eV": 1.82, "spin_orbit_coupling_included": true, "bare_ionisation_energy_eV": 7.15, "bare_electron_affinity_eV": 3.87}, "film": {"formula": "CaO2", "space_group": "I4/mmm", "lattice_lengths_A": [3.273, 3.273, 6.634], "face": "(001)", "cells_in_the_ending": 1, "outer_planes_before_relaxing": "O, Ca at 0.8 Å, O at 1.5 Å", "on_the_relaxed_bare_face": "each element's outermost atom lies at a depth of 0.0 Å for O and 0.8 Å for Ca", "note": "The lattice lengths are the unstrained crystal's, and the bare levels the strained film's.", "hse06_gap_eV": 5.11, "r2scan_rvv10_gap_without_spin_orbit_coupling_eV": 3.51, "spin_orbit_coupling_included": false, "bare_ionisation_energy_eV": 6.35, "bare_electron_affinity_eV": 1.24}, "fit": "8 cells of CaO₂(001) on 7 of NiBr₂(0001), with [010] along [1-100], in 80.4 Å² and 207 atoms; the film is strained by −2.6% and −3.6% in the plane and +3.2% along its normal", "values": {"valence_offset_eV": 0.8, "conduction_offset_eV": 2.63, "work_of_separation_J_per_m2": 0.32, "shortest_distance_across_A": 3.22, "interface_dipole_eV": -0.0, "alignment": "staggered (type II), with the lower conduction edge in NiBr₂ and the higher valence edge in CaO₂"}, "standard_errors": {}, "definitions": {"valence_offset_eV": "The film's valence edge less the substrate's.", "conduction_offset_eV": "The film's conduction edge less the substrate's.", "work_of_separation_J_per_m2": "The energy to part the interface into two relaxed slabs, with the film still strained.", "shortest_distance_across_A": "The shortest distance between an atom of the substrate and one of the film.", "interface_dipole_eV": "How far joining raises the film's levels against the substrate's, from where a common vacuum level puts them."}, "search": ["the learned potential PET-MAD, with D3's dispersion, relaxed 32 placings, and has a work of separation of 0.34 J/m² for this one", "NiBr₂ ends, before relaxing and in one cell of its face, in Br, Ni at 1.4 Å, Br at 2.8 Å", "CaO₂ ends, before relaxing and in one cell of its face, in O, Ca at 0.8 Å, O at 1.5 Å", "the potential has no spin, and was given Mg in place of Ni", "in the search, magnetic NiBr₂ kept its bulk's structure throughout"], "other_endings": [], "bonding": "shortest distance across 3.22 Å (O–Br, the film's atom first); contacts within 1.17 times their covalent radii and 0.7 Å of both atoms' shortest: none", "magnetism": ["bulk NiBr₂ is antiferromagnetic, with 1.5 µB on Ni, which came lowest from 4 collinear starts in VASP's r²SCAN before it was relaxed, by 5 meV for each magnetic atom; longer and non-collinear orders weren't tried, and the real crystal's may differ", "in our DFT code's spheres, which differ from VASP's, its magnetic atoms nearest the interface have 1.5 µB on Ni, against 1.5 µB on Ni at the bare face; inside the slab they have 1.5 µB on Ni", "NiBr₂'s cells are counted as magnetic ones, and its slab's moments needn't cancel", "NiBr₂'s spin–orbit shifts are for one arbitrary direction of its spins", "with spins started as in the bulk, the joined cell has 14.0 µB, and its parts 14.0"], "moments_of_the_structures_atoms_bohr_magnetons": [0.17, 1.54, 0.17, -0.17, -1.53, -0.17, 0.17, 1.53, 0.17, 0.17, 1.54, 0.17, -0.17, -1.53, -0.17, 0.17, 1.53, 0.18, 0.17, 1.54, 0.17, -0.17, -1.53, -0.17, 0.17, 1.53, 0.17, 0.17, 1.54, 0.17, -0.17, -1.53, -0.17, 0.17, 1.53, 0.18, 0.17, 1.54, 0.17, -0.17, -1.53, -0.17, 0.17, 1.53, 0.17, 0.17, 1.54, 0.17, -0.17, -1.53, -0.17, 0.17, 1.53, 0.17, 0.17, 1.54, 0.17, -0.17, -1.53, -0.17, 0.17, 1.53, 0.17, 0.0, 0.0, 0.0, 0.0, -0.0, -0.0, 0.0, 0.0, -0.0, 0.0, 0.0, 0.0, 0.0, 0.0, 0.0, 0.0, -0.0, 0.0, 0.0, -0.0, -0.0, 0.0, 0.0, 0.0, -0.0, 0.0, -0.0, 0.0, -0.0, 0.0, 0.0, 0.0, 0.0, 0.0, -0.0, 0.0, 0.0, 0.0, -0.0, 0.0, -0.0, -0.0, 0.0, -0.0, -0.0, 0.0, -0.0, 0.0, 0.0, 0.0, 0.0, 0.0, -0.0, 0.0, 0.0, -0.0, -0.0, 0.0, -0.0, 0.0, 0.0, -0.0, -0.0, 0.0, 0.0, 0.0, 0.0, 0.0, 0.0, 0.0, 0.0, 0.0, 0.0, 0.0, -0.0, 0.0, -0.0, 0.0, -0.0, -0.0, -0.0, 0.0, -0.0, 0.0, 0.0, 0.0, 0.0, 0.0, -0.0, 0.0, -0.0, -0.0, 0.0, 0.0, -0.0, 0.0, 0.0, 0.0, 0.0, 0.0, 0.0, 0.0, 0.0, 0.0, 0.0, 0.0, 0.0, 0.0, 0.0, 0.0, -0.0, 0.0, 0.0, -0.0, 0.0, 0.0, -0.0, 0.0, 0.0, 0.0, 0.0, 0.0, 0.0, 0.0, -0.0, 0.0, -0.0, 0.0, 0.0, -0.0, 0.0, -0.0, -0.0, 0.0, -0.0, 0.0, 0.0, 0.0, 0.0, 0.0, 0.0, 0.0, -0.0, 0.0], "structure": {"cell_A": [[0.0, 6.31, 0.0], [-12.75, -3.155, 0.0], [0.0, 0.0, 50.4]], "symbols": "Br Ni Br Br Ni Br Br Ni Br Br Ni Br Br Ni Br Br Ni Br Br Ni Br Br Ni Br Br Ni Br Br Ni Br Br Ni Br Br Ni Br Br Ni Br Br Ni Br Br Ni Br Br Ni Br Br Ni Br Br Ni Br Br Ni Br Br Ni Br Br Ni Br O Ca O O Ca O O Ca O O Ca O O Ca O O Ca O O Ca O O Ca O O Ca O O Ca O O Ca O O Ca O O Ca O O Ca O O Ca O O Ca O O Ca O O Ca O O Ca O O Ca O O Ca O O Ca O O Ca O O Ca O O Ca O O Ca O O Ca O O Ca O O Ca O O Ca O O Ca O O Ca O O Ca O O Ca O O Ca O O Ca O O Ca O O Ca O O Ca O O Ca O O Ca O O Ca O O Ca O O Ca O O Ca O O Ca O O Ca O O Ca O", "substrate_atoms": 63, "positions_from_the_learned_potential_A": [[-10.93, 0.0, 6.96], [-9.11, 1.05, 8.38], [-10.93, 2.1, 9.79], [-9.11, 1.05, 13.03], [-10.93, 2.1, 14.45], [-10.93, 0.0, 15.87], [-10.93, 2.1, 19.1], [-10.93, -0.0, 20.52], [-9.11, 1.05, 21.94], [-7.29, 0.0, 6.96], [-5.46, 1.05, 8.38], [-7.29, 2.1, 9.79], [-5.46, 1.05, 13.03], [-7.29, 2.1, 14.45], [-7.29, 0.0, 15.87], [-7.29, 2.1, 19.1], [-7.29, -0.0, 20.52], [-5.46, 1.05, 21.94], [-9.11, 3.15, 6.96], [-7.29, 4.21, 8.38], [-9.11, -1.05, 9.79], [-7.29, 4.21, 13.03], [-9.11, -1.05, 14.45], [-9.11, 3.15, 15.87], [-9.11, -1.05, 19.1], [-9.11, 3.15, 20.52], [-7.29, 4.21, 21.94], [-3.64, 0.0, 6.96], [-1.82, 1.05, 8.38], [-3.64, 2.1, 9.79], [-1.82, 1.05, 13.03], [-3.64, 2.1, 14.45], [-3.64, 0.0, 15.87], [-3.64, 2.1, 19.1], [-3.64, -0.0, 20.52], [-1.82, 1.05, 21.94], [-5.46, 3.15, 6.96], [-3.64, 4.21, 8.38], [-5.46, -1.05, 9.79], [-3.64, 4.21, 13.03], [-5.46, -1.05, 14.45], [-5.46, 3.15, 15.87], [-5.46, -1.05, 19.1], [-5.46, 3.15, 20.52], [-3.64, 4.21, 21.94], [-12.75, -3.15, 6.96], [-10.93, -2.1, 8.38], [-12.75, -1.05, 9.79], [-10.93, -2.1, 13.03], [-12.75, -1.05, 14.45], [-12.75, -3.15, 15.87], [-12.75, -1.05, 19.1], [0.0, 0.0, 20.52], [-10.93, -2.1, 21.94], [-1.82, 3.15, 6.96], [-12.75, 1.05, 8.38], [-1.82, 5.26, 9.79], [-12.75, 1.05, 13.03], [-1.82, 5.26, 14.45], [-1.82, 3.15, 15.87], [-1.82, 5.26, 19.1], [-1.82, 3.15, 20.52], [-0.0, 4.21, 21.94], [-0.67, 1.06, 43.44], [-2.26, 2.64, 42.63], [-0.67, 1.06, 41.93], [-2.27, 2.66, 39.99], [-0.67, 1.08, 39.22], [-2.27, 2.65, 38.48], [-0.67, 1.08, 36.57], [-2.27, 2.65, 35.81], [-0.67, 1.08, 35.05], [-2.27, 2.65, 33.15], [-0.67, 1.08, 32.39], [-2.27, 2.65, 31.63], [-0.67, 1.08, 29.72], [-2.27, 2.66, 28.98], [-0.68, 1.08, 28.21], [-2.26, 2.65, 26.27], [-0.67, 1.07, 25.58], [-2.26, 2.63, 24.76], [-0.67, 4.22, 43.44], [-2.26, -0.51, 42.63], [-0.67, 4.22, 41.93], [-2.27, -0.5, 39.99], [-0.67, 4.23, 39.22], [-2.27, -0.5, 38.48], [-0.67, 4.23, 36.57], [-2.27, -0.5, 35.81], [-0.67, 4.23, 35.05], [-2.27, -0.5, 33.15], [-0.67, 4.23, 32.39], [-2.27, -0.5, 31.63], [-0.67, 4.23, 29.72], [-2.27, -0.5, 28.97], [-0.67, 4.24, 28.21], [-2.26, -0.53, 26.27], [-0.67, 4.22, 25.53], [-2.26, -0.5, 24.76], [-3.86, 1.06, 43.44], [-5.45, 2.64, 42.63], [-3.86, 1.06, 41.93], [-5.46, 2.66, 39.99], [-3.86, 1.08, 39.22], [-5.45, 2.65, 38.48], [-3.86, 1.08, 36.57], [-5.45, 2.65, 35.81], [-3.86, 1.08, 35.05], [-5.45, 2.65, 33.15], [-3.86, 1.08, 32.39], [-5.45, 2.65, 31.63], [-3.86, 1.08, 29.72], [-5.46, 2.66, 28.98], [-3.86, 1.08, 28.21], [-5.45, 2.66, 26.27], [-3.86, 1.07, 25.6], [-5.45, 2.63, 24.76], [-3.86, 4.22, 43.44], [-5.45, -0.51, 42.63], [-3.86, 4.22, 41.93], [-5.46, -0.5, 39.99], [-3.86, 4.23, 39.22], [-5.45, -0.5, 38.48], [-3.86, 4.23, 36.57], [-5.45, -0.5, 35.81], [-3.86, 4.23, 35.05], [-5.45, -0.5, 33.15], [-3.86, 4.23, 32.39], [-5.45, -0.5, 31.63], [-3.86, 4.23, 29.72], [-5.45, -0.5, 28.98], [-3.86, 4.24, 28.21], [-5.45, -0.53, 26.27], [-3.86, 4.22, 25.51], [-5.45, -0.5, 24.76], [-7.04, 1.06, 43.44], [-8.64, 2.64, 42.63], [-7.04, 1.06, 41.93], [-8.64, 2.66, 39.99], [-7.05, 1.08, 39.22], [-8.64, 2.65, 38.48], [-7.05, 1.08, 36.57], [-8.64, 2.65, 35.81], [-7.05, 1.08, 35.05], [-8.64, 2.65, 33.15], [-7.05, 1.08, 32.39], [-8.64, 2.65, 31.63], [-7.05, 1.08, 29.72], [-8.64, 2.66, 28.97], [-7.05, 1.08, 28.21], [-8.64, 2.65, 26.27], [-7.05, 1.07, 25.61], [-8.64, 2.63, 24.76], [-7.04, 4.22, 43.44], [-8.64, -0.51, 42.63], [-7.04, 4.22, 41.93], [-8.64, -0.5, 39.99], [-7.05, 4.23, 39.22], [-8.64, -0.5, 38.48], [-7.05, 4.23, 36.57], [-8.64, -0.5, 35.81], [-7.05, 4.23, 35.05], [-8.64, -0.5, 33.15], [-7.05, 4.23, 32.39], [-8.64, -0.5, 31.63], [-7.05, 4.23, 29.72], [-8.64, -0.5, 28.98], [-7.05, 4.24, 28.21], [-8.64, -0.52, 26.27], [-7.05, 4.22, 25.51], [-8.64, -0.5, 24.76], [-10.23, 1.06, 43.44], [-11.83, 2.64, 42.63], [-10.23, 1.06, 41.93], [-11.83, 2.66, 39.99], [-10.24, 1.08, 39.22], [-11.83, 2.65, 38.48], [-10.23, 1.08, 36.57], [-11.83, 2.65, 35.81], [-10.24, 1.08, 35.05], [-11.83, 2.65, 33.15], [-10.23, 1.08, 32.39], [-11.83, 2.65, 31.63], [-10.23, 1.08, 29.72], [-11.83, 2.65, 28.98], [-10.23, 1.08, 28.21], [-11.83, 2.64, 26.27], [-10.23, 1.07, 25.56], [-11.83, 2.64, 24.75], [-10.23, -2.09, 43.44], [-11.83, -0.51, 42.63], [-10.23, -2.09, 41.93], [-11.83, -0.5, 39.99], [-10.24, -2.08, 39.22], [-11.83, -0.5, 38.48], [-10.23, -2.08, 36.57], [-11.83, -0.5, 35.81], [-10.24, -2.08, 35.05], [-11.83, -0.5, 33.15], [-10.23, -2.08, 32.39], [-11.83, -0.5, 31.63], [-10.23, -2.08, 29.72], [-11.83, -0.5, 28.97], [-10.24, -2.07, 28.21], [-11.83, -0.51, 26.27], [-10.24, -2.09, 25.54], [-11.83, -0.51, 24.76]], "relaxed_positions_A": [[-10.93, 0.0, 6.96], [-9.11, 1.05, 8.38], [-10.93, 2.1, 9.79], [-9.11, 1.05, 13.03], [-10.93, 2.1, 14.45], [-10.93, 0.0, 15.87], [-10.93, 2.1, 19.11], [-10.93, -0.0, 20.53], [-9.11, 1.05, 21.94], [-7.29, 0.0, 6.96], [-5.46, 1.05, 8.38], [-7.29, 2.1, 9.79], [-5.46, 1.05, 13.03], [-7.29, 2.1, 14.45], [-7.29, 0.0, 15.87], [-7.29, 2.1, 19.11], [-7.29, -0.0, 20.53], [-5.47, 1.05, 21.94], [-9.11, 3.15, 6.96], [-7.29, 4.21, 8.38], [-9.11, -1.05, 9.79], [-7.29, 4.21, 13.03], [-9.11, -1.05, 14.45], [-9.11, 3.15, 15.87], [-9.11, -1.05, 19.11], [-9.11, 3.16, 20.53], [-7.28, 4.21, 21.95], [-3.64, 0.0, 6.96], [-1.82, 1.05, 8.38], [-3.64, 2.1, 9.79], [-1.82, 1.05, 13.03], [-3.64, 2.1, 14.45], [-3.64, 0.0, 15.87], [-3.64, 2.1, 19.11], [-3.64, -0.0, 20.53], [-1.82, 1.05, 21.94], [-5.46, 3.15, 6.96], [-3.64, 4.21, 8.38], [-5.46, -1.05, 9.79], [-3.64, 4.21, 13.03], [-5.46, -1.05, 14.45], [-5.46, 3.15, 15.87], [-5.46, -1.05, 19.11], [-5.46, 3.15, 20.53], [-3.65, 4.21, 21.95], [-12.75, -3.15, 6.96], [-10.93, -2.1, 8.38], [-12.75, -1.05, 9.79], [-10.93, -2.1, 13.03], [-12.75, -1.05, 14.45], [-12.75, -3.15, 15.87], [-12.75, -1.05, 19.11], [-0.0, -0.0, 20.53], [-10.92, -2.1, 21.95], [-1.82, 3.15, 6.96], [-12.75, 1.05, 8.38], [-1.82, 5.26, 9.79], [-12.75, 1.05, 13.03], [-1.82, 5.26, 14.45], [-1.82, 3.15, 15.87], [-1.82, 5.26, 19.11], [-1.82, 3.16, 20.53], [-0.01, 4.21, 21.95], [-0.67, 1.06, 43.43], [-2.26, 2.64, 42.61], [-0.67, 1.06, 41.91], [-2.27, 2.66, 39.97], [-0.67, 1.08, 39.2], [-2.27, 2.65, 38.46], [-0.67, 1.08, 36.55], [-2.27, 2.65, 35.8], [-0.67, 1.08, 35.04], [-2.27, 2.65, 33.13], [-0.67, 1.08, 32.37], [-2.27, 2.65, 31.62], [-0.67, 1.08, 29.71], [-2.27, 2.66, 28.95], [-0.68, 1.08, 28.21], [-2.26, 2.66, 26.27], [-0.67, 1.07, 25.58], [-2.26, 2.63, 24.76], [-0.67, 4.22, 43.43], [-2.26, -0.51, 42.61], [-0.67, 4.22, 41.91], [-2.27, -0.5, 39.97], [-0.67, 4.23, 39.2], [-2.27, -0.5, 38.46], [-0.67, 4.23, 36.55], [-2.27, -0.5, 35.8], [-0.67, 4.23, 35.04], [-2.27, -0.5, 33.13], [-0.67, 4.23, 32.37], [-2.27, -0.5, 31.62], [-0.67, 4.23, 29.71], [-2.27, -0.5, 28.95], [-0.67, 4.23, 28.21], [-2.26, -0.52, 26.27], [-0.67, 4.22, 25.53], [-2.26, -0.5, 24.76], [-3.86, 1.06, 43.43], [-5.45, 2.64, 42.61], [-3.86, 1.06, 41.91], [-5.46, 2.66, 39.97], [-3.86, 1.08, 39.2], [-5.45, 2.65, 38.46], [-3.86, 1.08, 36.55], [-5.45, 2.65, 35.8], [-3.86, 1.08, 35.04], [-5.45, 2.65, 33.13], [-3.86, 1.08, 32.37], [-5.45, 2.65, 31.62], [-3.86, 1.08, 29.71], [-5.45, 2.66, 28.95], [-3.86, 1.08, 28.21], [-5.45, 2.66, 26.27], [-3.86, 1.07, 25.6], [-5.45, 2.63, 24.76], [-3.86, 4.22, 43.43], [-5.45, -0.51, 42.61], [-3.86, 4.22, 41.91], [-5.46, -0.5, 39.97], [-3.86, 4.23, 39.2], [-5.45, -0.5, 38.46], [-3.86, 4.23, 36.55], [-5.45, -0.5, 35.8], [-3.86, 4.23, 35.04], [-5.45, -0.5, 33.13], [-3.86, 4.23, 32.37], [-5.45, -0.5, 31.62], [-3.86, 4.23, 29.71], [-5.45, -0.5, 28.95], [-3.86, 4.23, 28.21], [-5.45, -0.53, 26.27], [-3.86, 4.22, 25.52], [-5.45, -0.5, 24.76], [-7.04, 1.06, 43.43], [-8.64, 2.64, 42.61], [-7.05, 1.06, 41.91], [-8.64, 2.66, 39.97], [-7.05, 1.08, 39.2], [-8.64, 2.65, 38.46], [-7.05, 1.08, 36.55], [-8.64, 2.65, 35.8], [-7.05, 1.08, 35.04], [-8.64, 2.65, 33.13], [-7.05, 1.08, 32.37], [-8.64, 2.65, 31.62], [-7.05, 1.08, 29.71], [-8.64, 2.66, 28.95], [-7.05, 1.08, 28.21], [-8.64, 2.65, 26.27], [-7.05, 1.07, 25.61], [-8.64, 2.63, 24.76], [-7.04, 4.22, 43.43], [-8.64, -0.51, 42.61], [-7.05, 4.22, 41.91], [-8.64, -0.5, 39.97], [-7.05, 4.23, 39.2], [-8.64, -0.5, 38.46], [-7.05, 4.23, 36.55], [-8.64, -0.5, 35.8], [-7.05, 4.23, 35.04], [-8.64, -0.5, 33.13], [-7.05, 4.23, 32.37], [-8.64, -0.5, 31.62], [-7.05, 4.23, 29.71], [-8.64, -0.5, 28.96], [-7.05, 4.23, 28.21], [-8.64, -0.52, 26.27], [-7.05, 4.22, 25.51], [-8.64, -0.5, 24.76], [-10.23, 1.06, 43.43], [-11.83, 2.64, 42.61], [-10.23, 1.06, 41.91], [-11.83, 2.66, 39.97], [-10.24, 1.08, 39.2], [-11.83, 2.65, 38.46], [-10.24, 1.08, 36.55], [-11.83, 2.65, 35.8], [-10.24, 1.08, 35.04], [-11.83, 2.65, 33.13], [-10.24, 1.08, 32.37], [-11.83, 2.65, 31.62], [-10.24, 1.08, 29.71], [-11.83, 2.65, 28.96], [-10.23, 1.08, 28.21], [-11.83, 2.64, 26.27], [-10.23, 1.07, 25.57], [-11.83, 2.65, 24.76], [-10.23, -2.09, 43.43], [-11.83, -0.51, 42.61], [-10.23, -2.09, 41.91], [-11.83, -0.5, 39.97], [-10.24, -2.08, 39.2], [-11.83, -0.5, 38.46], [-10.24, -2.08, 36.55], [-11.83, -0.5, 35.8], [-10.24, -2.08, 35.04], [-11.83, -0.5, 33.13], [-10.24, -2.08, 32.37], [-11.83, -0.5, 31.62], [-10.24, -2.08, 29.71], [-11.83, -0.5, 28.95], [-10.24, -2.08, 28.21], [-11.83, -0.51, 26.27], [-10.24, -2.09, 25.54], [-11.83, -0.51, 24.76]], "largest_force_eV_per_A": 0.036}, "notes_on_the_results": {"warnings": ["In the slab of CaO₂, the elements' potentials have shifted from the bulk's by amounts that differ by 0.49 eV, and their mean places its edges."]}, "run_times": ["structure search with the learned potential PET-MAD and D3 (207 atoms): 437 s on 16 vCPUs (AMD EPYC).", "r²SCAN+rVV10 potentials and edges of a bulk crystal in our DFT code, 2 runs (3 to 6 atoms): 4 to 11 s each on 16 vCPUs (AMD EPYC, Intel Xeon).", "HSE06 band edges of a bulk crystal in our DFT code, 2 runs (3 to 6 atoms): 6 to 20 s each on 16 vCPUs (AMD EPYC, Intel Xeon).", "r²SCAN+rVV10 relaxation of a slab in our DFT code (207 atoms): 593 s on 60 vCPUs (Intel Xeon).", "r²SCAN+rVV10 single point of a slab in our DFT code (207 atoms): 307 s on 60 vCPUs (Intel Xeon).", "r²SCAN+rVV10 relaxation of a slab in our DFT code, 2 runs (63 to 144 atoms): 40 to 130 s each on 16 vCPUs (AMD EPYC, Intel Xeon).", "r²SCAN+rVV10 single point of a slab in our DFT code, 2 runs (63 to 144 atoms): 18 to 49 s each on 16 vCPUs (AMD EPYC)."]}